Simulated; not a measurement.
{"formula": "GdYO3", "space_group": "Pnma", "property": "magnetic ordering temperature, exchange couplings and magnons", "method": {"name": "r²SCAN fit to collinear orders' energies, with a classical Monte Carlo", "program": "The DFT code and UppASD 6.0.2", "known_error": "Our tests had too few crystals with such spins to give its error."}, "notes": ["The couplings are from the energies of collinear orders, with the relaxed crystal held. 15 runs were made, in cells of up to 40 atoms. The k-meshes have 16 to 36 points.", "The magnons are from linear spin-wave theory without anisotropy.", "The Curie–Weiss temperature is much rougher than an ordering temperature, and can have the wrong sign where couplings compete.", "A coupling's neighbours are the number of such pairs that an atom of its first site has, on average.", "With the same couplings, quantum spins S would have mean-field and Curie–Weiss temperatures (S + 1)/S times as large as these classical ones.", "The model leaves out the spins' dipolar energy, which matters where they order at a few kelvin.", "The remaining notes are on the crystal's structure and ground state.", "The gap in r²SCAN is typically 20 to 30% too narrow, by our tests.", "r²SCAN can choose the wrong magnetic order, or give one to a crystal that really has none."], "caution": "The crystal's structure or ground state is in some doubt; see the notes after the results.", "values": {"neel_temperature_K": 3.3, "mean_field_temperature_K": 5.1, "curie_weiss_temperature_K": -5.4, "model_keeps_the_order": true, "magnon_bandwidth_meV": 0.4, "fastest_magnon_speed_km_per_s": 0.16, "slowest_magnon_speed_km_per_s": 0.08, "mean_spins_with_what_they_induce_μB": {"Gd": 7.0}, "chief_couplings": [{"pair": "Gd–Gd", "distance_Å": 4.11, "neighbours": 4, "spins": "opposed", "J_meV": -0.3}, {"pair": "Gd–Gd", "distance_Å": 4.33, "neighbours": 2, "spins": "opposed", "J_meV": -0.07}, {"pair": "Gd–Gd", "distance_Å": 5.94, "neighbours": 2, "spins": "parallel", "J_meV": -0.01}, {"pair": "Gd–Gd", "distance_Å": 5.97, "neighbours": 8, "spins": "parallel", "J_meV": 0.0}]}, "structure": {"cell": {"a": 5.935, "b": 8.651, "c": 5.685}, "sites": [["Y", "4c", 0.0511, 0.25, 0.4763], ["Gd", "4a", 0, 0, 0], ["O", "4c", 0.4067, 0.25, 0.6604], ["O", "8d", 0.1905, 0.5881, 0.6876]], "relaxed_in": "r²SCAN", "starting_structure": "a guess, made by putting other elements into a known structure and scaling its cell"}, "ground_state": {"method": "r²SCAN", "program": "dft", "energy_above_hull_meV_per_atom": 132, "magnetic_order": "antiferromagnetic"}, "notes_on_the_results": {"notes": ["They are fitted to E = −Σ J e·e over pairs of unit vectors, so a positive J favours parallel spins. There are 7 couplings, out to 7.1 Å, which take in those of longer bonds. Of the couplings, 2 are too small to tell from none, and taken as none. The fit misses the energies by 0.01 meV per spin, where those energies span 1.4 meV per spin.", "All of one atom's couplings add up to: Gd +1.31 meV. In such a sum each counts as positive where it favours this order. In the model, parallel spins lie 1.4 meV per spin above this order, with the structure held.", "In the model this order is stable against every small turn, so no spiral, canting or other order lies lower.", "The remaining notes are on the crystal's structure and ground state.", "Another structure of this formula, one built by analogy with a form of GdErO₃, in space group C2, lies 128 meV per atom below the crystal."]}, "run_times": {"this_property": ["r²SCAN single point, 4 runs (20 atoms, 36 k-points, spin-polarised): 47 to 51 s each on 4 vCPUs (AMD EPYC), summing to 3.3 min.", "r²SCAN single point, 11 runs (40 atoms, spin-polarised): from 24 s (3×3×3 k-mesh) to 39 s (16 k-points) on 16 vCPUs (AMD EPYC), summing to 5.7 min.", "UppASD, classical Heisenberg Monte Carlo temperature scan with the model's ground state and spin waves (4 spins and 32 couplings per cell, supercells of some thousands of spins): 18 s on 16 vCPUs (Intel Xeon).", "Together these used 1.8 vCPU-hours."]}}